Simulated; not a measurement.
{"reaction": "SiH3N(CH3)2 + CH3C(O)OH → SiH2(N(CH3)2)(OC(CH3)(O)) + H2", "what": "Protolysis in the gas: the CH3C(O)O of CH3C(O)OH takes the place of H on Si, and that leaves with its H.", "about": "One reaction of two uncharged molecules in the gas. The first is a precursor for atomic layer or chemical vapour deposition, a fragment of one or the product of its earlier exchanges, and the other a co-reactant, etchant, by-product or radical that it may meet. Such reactions run where doses overlap, and are only analogues of those on a surface. The reaction was listed by rule, so the same pair may react faster in another way, and its molecules may never have been made. Each is taken as a monomer, though some, such as BH3 and many of Al's, dimerise. Formulas show which atoms are joined, and no multiple bonds.", "method": {"program": "PySCF 2.15.1, in Gaussian basis sets with density fitting. Elements beyond Kr have scalar-relativistic core potentials, and lighter ones no relativity.", "search": "The learned potential OrbMol-v2 searched each molecule's shapes, conformers and spins. It sought the path from random guesses with the bonds half made, and by drawing the free molecules together, and followed each saddle down on both sides. Isomers of one complex are taken to interconvert freely.", "structures": "The lowest few forms of each molecule and the lowest path's saddles were relaxed in ωB97X-D3(BJ), in def2-TZVP with def2-SVP on C and H. So were that path's intermediates, and the reactants' complex and the deepest one where the potential binds them by over 34 kJ/mol, in one whole spin. That functional also gave the harmonic vibrations (by finite differences), the dipoles, the Mayer bond orders and the Hirshfeld charges, whose free atoms are spherical, spin-restricted Hartree–Fock ones.", "energies": "Single points on those structures in def2-TZVPD, with no counterpoise correction. ωB97M-V is the main method, and each molecule has the spin that is lowest in it. Open shells are unrestricted, and so is a singlet saddle, pair's complex or molecule with a partly filled d shell, where ωB97X-D3(BJ) finds that lower. Those states were tested for stability only in that functional, from which the others start. The d⁰ molecules of Cr, Ru and Os were tested too, unless a doubt says otherwise, but are taken as open shells only where all four functionals prefer that by 8 kJ/mol or more, since exact exchange favours it. Other singlet molecules are restricted and untested. r²SCAN has no exact exchange, and usually puts barriers too low. Spin–orbit coupling is left out, but for the levels of free O, OH and halogen atoms, which are from separate first-order PBE0 runs in our DFT code.", "CCSD(T)": "On restricted Hartree–Fock orbitals with a frozen core, in def2-TZVPP, plus MP2's change on going to def2-QZVPP. It isn't extrapolated to a complete basis. Transition metals' outer s and p shells, and the d shells of Ga to Br and In to I, are correlated in these valence bases with no counterpoise correction, which overbinds their saddles and complexes (by up to 26 kJ/mol, or 39%, in a few tests in MP2).", "thermal_terms": "Ideal gases at 1 bar, of rigid rotors with unscaled harmonic vibrations, each in one conformer. The entropy of modes under about 100 cm⁻¹ is damped by Grimme's formula. All the methods share these terms.", "rates": "Transition-state theory from the free reactants over each saddle, with Eckart's tunnelling. That is in series with their meeting, as hard spheres 5 Å across, and with the products' parting, by detailed balance with such a meeting (or for a single product, with its falling apart at kT/h). They're forward rates, in the limit of high pressure, with any complex in a steady state. An error of 10 kJ/mol changes one eightfold at 300 °C. The shared entropies' error can be tenfold too, and isn't in the spread."}, "known_errors": ["Against measurements on small molecules, ωB97M-V missed three of our five marks. Its reaction enthalpies are off by 7 kJ/mol on average (8%) in 27 cases with no transition metal, which passed, and by 20 (24%) in 14 with one, which missed. Its 16 rates of abstraction are off threefold on average, which passed. Its 12 other rates are off twentyfold, and their changes between like cases by 106%, which missed. The worst are its only two of transition metals: Ti(NMe2)4 with NH3 is ten million times too slow, for no known reason, and Fe(CO)4 with H2, which changes spin, 20,000 times too fast. Its 20 activation energies are off by 7 kJ/mol (42%), which missed. In that order CCSD(T), which lacks that Ti case, is off by 6%, 16%, elevenfold, eightfold and 21%. Four more cases have no calculated rate. Nearly all the rates are of silanes and germanes, and none is of Mo, W, Ru, Rh or Ir, nor of an exchange between centres, a silylation, an addition to an oxo or a transfer of O.", "In 47 random cases with a rate, most of them small, a separate search from other random starts gave one over ten times higher in 1 (2%), by 300,000 times, and over ten times lower in 2.", "DFT refines only the potential's lowest saddle for a stage, unless that fails. "], "molecules": {"SiH3N(CH3)2": {"spin": "singlet", "reacting_bonds": ["Si–H 1.49 Å, order 0.95"], "charges_e": ["Si +0.34"], "dipole_D": 1.06, "symmetry_number": 1}, "CH3C(O)OH": {"spin": "singlet", "reacting_bonds": ["H–O 0.97 Å, order 0.95"], "dipole_D": 1.77, "symmetry_number": 1}, "SiH2(N(CH3)2)(OC(CH3)(O))": {"spin": "singlet", "reacting_bonds": ["Si–O 1.71 Å, order 0.94; summed over that group's 2 donor atoms, 1.02"], "charges_e": ["Si +0.42"], "dipole_D": 1.54, "symmetry_number": 1}, "H2": {"spin": "singlet", "reacting_bonds": ["H–H 0.76 Å, order 1.00"], "dipole_D": 0.0, "symmetry_number": 2}}, "reaction_enthalpy_at_298_K_kJ_mol": {"ωB97M-V": -101.7, "PW6B95-D3(BJ)": -100.5, "PBE0-D3(BJ)": -92.0, "r²SCAN-D4": -103.2, "CCSD(T)": -102.7, "range": "11.2 kJ/mol, 11% of their mean size", "signs": "agree"}, "of_which_zero_point_kJ_mol": -16.2, "reaction_entropy_at_298_K_J_mol_K": -57.5, "ωB97M-V_reaction_free_energy_at_1_bar_kJ_mol": {"100 °C": -79.8, "200 °C": -73.9, "300 °C": -68.2, "400 °C": -62.8}, "paths": [{"whole_spin": "singlet", "tries": 176, "path": "The lowest found. A lower one may exist.", "stages": [{"saddle_between": "the reactants' complex and the products' complex, by descents on the potential, whose saddle is like this one", "imaginary_mode_cm-1": "738i", "enthalpy_over_the_free_reactants_at_298_K_kJ_mol": {"ωB97M-V": 73.5, "PW6B95-D3(BJ)": 69.1, "PBE0-D3(BJ)": 60.7, "r²SCAN-D4": 53.4, "CCSD(T)": 77.1, "range": "23.7 kJ/mol, 36% of their mean size", "signs": "agree"}, "of_which_zero_point_kJ_mol": -1.2, "entropy_at_298_K_J_mol_K": -181.9, "parting": ["Si–H 1.68 Å, order 0.51", "H–O 1.15 Å, order 0.55"], "forming": ["Si–O 1.88 Å, order 0.63; summed over that group's 2 donor atoms, 0.66", "H–H 1.06 Å, order 0.38"], "charge_on_the_first_reactants_atoms_e": -0.11, "structure_Å": "C 0.00 0.00 0.00; H 0.98 0.50 0.05; H -0.51 0.15 0.96; H 0.19 -1.08 -0.11; N -0.79 0.52 -1.10; C -0.09 0.39 -2.37; H 0.11 -0.67 -2.61; H -0.68 0.83 -3.18; H 0.89 0.91 -2.33; Si -2.42 1.08 -1.02; H -2.16 1.12 0.63; H -3.60 0.20 -0.77; H -2.54 1.37 -2.49; C -4.00 4.77 0.23; H -4.00 5.24 1.22; H -3.44 5.37 -0.50; H -5.04 4.68 -0.14; C -3.41 3.39 0.30; O -3.11 2.81 -0.80; O -3.25 2.84 1.43; H -2.69 1.88 1.14"}], "lowest_complexes_found": [{"what": "the reactants' complex", "enthalpy_over_the_free_reactants_at_298_K_kJ_mol": {"ωB97M-V": -37.1, "PW6B95-D3(BJ)": -32.5, "PBE0-D3(BJ)": -39.3, "r²SCAN-D4": -40.7, "range": "8.2 kJ/mol, 22% of their mean size", "signs": "agree"}, "entropy_at_298_K_J_mol_K": -162.9, "parting": ["Si–H 1.48 Å, order 0.96", "H–O 1.01 Å, order 0.89"], "forming": ["Si–O 3.66 Å, order 0.00", "H–H 3.12 Å, order 0.00"], "charge_on_the_first_reactants_atoms_e": 0.1}]}], "rates": {"°C": [100, 200, 300, 400], "log10_rate_constant_cm3_per_molecule_and_s": {"ωB97M-V": [-26.1, -23.9, -22.5, -21.4], "PW6B95-D3(BJ)": [-25.5, -23.5, -22.1, -21.1], "PBE0-D3(BJ)": [-24.4, -22.5, -21.3, -20.5], "r²SCAN-D4": [-23.3, -21.7, -20.7, -19.9], "CCSD(T)": [-26.6, -24.3, -22.8, -21.7], "range": [3.3, 2.6, 2.1, 1.8]}, "ωB97M-V_log10_chance_per_collision": [-16.7, -14.6, -13.2, -12.2], "ωB97M-V_limited_at_300_°C_by": "a saddle", "ωB97M-V_tunnelling_factor_at_the_highest_saddle": [1.4, 1.2, 1.2, 1.1]}, "run_times": ["search over shapes, conformers and spins, with the learned potential OrbMol-v2, 4 runs (2 to 19 atoms): 12 to 86 s each on 4 vCPUs (AMD EPYC, Intel Xeon).", "ωB97X-D3(BJ) relaxations and vibrations, and single points in four functionals, in PySCF, 3 runs (2 to 13 atoms): 8 to 245 s each on 4 vCPUs (AMD EPYC).", "ωB97X-D3(BJ) relaxations and vibrations, and single points in four functionals, in PySCF (19 atoms): 880 s on 8 vCPUs (AMD EPYC).", "search for a reaction's path, with the learned potential OrbMol-v2, 2 runs (21 atoms): 697 to 942 s each on 16 vCPUs (AMD EPYC).", "ωB97X-D3(BJ) saddle search and vibrations, and single points in four functionals, in PySCF (21 atoms): 1,673 s on 8 vCPUs (AMD EPYC).", "ωB97X-D3(BJ) relaxation of a complex, its vibrations, and single points in four functionals, in PySCF (21 atoms): 2,116 s on 8 vCPUs (AMD EPYC).", "CCSD(T) in a triple-zeta basis, and MP2 in that and a quadruple-zeta one, in PySCF, 2 runs (19 to 21 atoms): 2,199 to 2,806 s each on 32 vCPUs (AMD EPYC).", "CCSD(T) in a triple-zeta basis, and MP2 in that and a quadruple-zeta one, in PySCF, 2 runs (8 to 13 atoms): 94 to 349 s each on 8 vCPUs (AMD EPYC).", "CCSD(T) in a triple-zeta basis, and MP2 in that and a quadruple-zeta one, in PySCF (2 atoms): 4 s on 4 vCPUs (AMD EPYC)."]}